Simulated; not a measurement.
{"material": "Cmcm ZrSi₂(010) on P6₃/mmc MoTe₂(0001)", "family": "metals on semiconductors and insulators", "design": {"substrate": "MoTe2", "film": "ZrSi2", "fit": 1}, "method": "One abrupt interface between two stoichiometric slabs in vacuum, at 0 K, with the film strained to the substrate. Each crystal was relaxed beforehand in r²SCAN+rVV10 in VASP. The learned potential PET-MAD ranked its faces and endings, and with D3 chose the arrangement, and but for a ferromagnet set the film's thinning and inner displacements and each slab's far face, which DFT holds as they are. r²SCAN+rVV10 in our DFT code (PAW, 480 eV, dipole correction) relaxed up to 6 Å on each side of the interface, and the same atoms of each slab alone, for up to three pairs of endings. The values are those of the pair with the highest work of separation less what its two cuts cost in the potential. Band edges are those of the unstrained bulk crystals in HSE06, plus any spin–orbit shift from r²SCAN in VASP, lined up by the atoms' potentials in each slab's middle, and followed to the interface along any field there.", "check_against_measurements": {"summary": "The barriers were compared with published measurements on 249 pairs, whatever face was measured and with a pair's two barriers related by its measured gap, and were 0.45 eV off for electrons and 0.53 for holes (root mean square), with the largest misses on wide gaps. Their differences between two substrates under one metal beat predicting none, though for electrons only narrowly without the gaps of over 5 eV, but those between two metals on one substrate didn't: they were 0.44 eV off against 0.38, though 70% of those measured at 0.2 eV or more had the right sign. The works were compared with those of 62 pairs, mostly from liquid drops on ceramics or glass and then raised by 28% (the median by which the solid metals' calculated surface energies exceed their liquids' measured surface tensions), and were 0.76 J/m² too high on average, most of all on nitrides, SiC and diamond, and their differences were worse than predicting none (1.04 against 0.54 J/m²). The dipole is unchecked. Where two metals' barriers were calculated to differ by 0.65 eV or more, the measured difference was typically a third of that, so a ranking of metals is the calculation's, and may not hold in real contacts. The 25 electron barriers that were calculated at 0.6 eV or less, with 1.5 eV or more for holes, were 0.5 eV too low on average. About a fifth of the library was added after this comparison: most of its magnets, ordered alloys and semimetals, every crystal of over 24 atoms, and those with Pr, Nd or a noble gas. Eleven electron barriers with those metals, seven of them Cr's, were then 0.77 eV off, or 0.43 without Cr on BN, which was 2.2 eV too low. Three more were stopped unfinished.", "properties": {"electron barrier": {"bar": "missed, with an error in a change of substrate of 0.63 eV, against a bar of 0.40 and 1.31 for predicting no change", "least_change_taken_as_resolved": "0.65 eV"}, "hole barrier": {"bar": "missed, with an error in a change of substrate of 0.80 eV, against a bar of 0.40 and 1.71 for predicting no change", "least_change_taken_as_resolved": "0.8 eV"}}, "failed": {"a barrier's change between two metals on one substrate": "an error of 0.44 eV, against a bar of 0.40 and 0.38 for predicting no change", "work of separation": "an error in a change of 1.04 J/m², against a bar of 0.45 and 0.54 for predicting no change"}}, "known_limit": "Against measurements of liquid metals on crystals with a gap, this method's works of separation did worse than predicting no change. They are those of ideal, clean faces, and can be many times the measured ones, above all on diamond, SiC and nitrides. Where a line on other endings gives only their values, their warnings weren't printed. Such an ending may have a field, charge in its bands, next to no gap or rearranged atoms, as about half of those in a test of junctions did.", "warnings": ["Nothing tests whether the two crystals would react, or whether this interface could be grown. Other faces, endings or oxygen contents can give very different values."], "substrate": {"formula": "MoTe2", "space_group": "P6_3/mmc", "lattice_lengths_A": [3.546, 3.546, 14.239], "face": "(0001)", "cells_in_the_ending": 1, "outer_planes_before_relaxing": "Te, Mo at 1.8 Å", "hse06_gap_eV": 1.21, "spin_orbit_coupling_included": true, "bare_ionisation_energy_eV": 5.14, "bare_electron_affinity_eV": 3.93}, "film": {"formula": "ZrSi2", "space_group": "Cmcm", "lattice_lengths_A": [3.682, 14.811, 3.664], "face": "(010)", "cells_in_the_ending": 1, "outer_planes_before_relaxing": "Zr, Si at 0.8 Å, Si at 2.3 Å", "bare_work_function_eV": 3.41}, "fit": "5 cells of ZrSi₂(010) on 6 of MoTe₂(0001), with [001] along [11-20], in 65.3 Å² and 132 atoms; the film is strained by +0.1% and −3.2% in the plane and +1.4% along its normal", "values": {"electron_barrier_eV": 0.27, "hole_barrier_eV": 0.94, "work_of_separation_J_per_m2": 1.24, "shortest_distance_across_A": 2.88, "interface_dipole_eV": -0.79}, "standard_errors": {}, "definitions": {"electron_barrier_eV": "The substrate's conduction edge less the Fermi level.", "hole_barrier_eV": "The Fermi level less the substrate's valence edge.", "work_of_separation_J_per_m2": "The energy to part the interface into two relaxed slabs, with the film still strained.", "shortest_distance_across_A": "The shortest distance between an atom of the substrate and one of the film.", "interface_dipole_eV": "How far joining raises the film's levels against the substrate's, from where a common vacuum level puts them."}, "search": ["the learned potential PET-MAD, with D3's dispersion, relaxed 30 placings of 3 pairs of endings, and has a work of separation of 1.38 J/m² for this one", "MoTe₂ ends, before relaxing and in one cell of its face, in Te, Mo at 1.8 Å", "ZrSi₂ ends, before relaxing and in one cell of its face, in Zr, Si at 0.8 Å, Si at 2.3 Å"], "other_endings": ["in the same DFT with ZrSi₂ ending in Si, Zr at 0.8 Å, Si₂ at 2.9 Å, which ranks 0.55 J/m² behind: electron barrier 0.31 eV, hole barrier 0.90 eV, dipole +0.13 eV and work of separation 0.57 J/m²", "in the same DFT with ZrSi₂ ending in Si₂, Zr at 2.1 Å, Si at 2.9 Å, which ranks 0.84 J/m² behind: electron barrier 0.92 eV, hole barrier 0.29 eV, dipole +0.60 eV and work of separation 0.42 J/m²"], "bonding": "shortest distance across 2.88 Å (Zr–Te, the film's atom first); contacts within 1.17 times their covalent radii and 0.7 Å of both atoms' shortest: Zr–Te 15.3 per nm² at 2.88–3.40 Å", "structure": {"cell_A": [[3.546, 0.0, 0.0], [0.0, 18.425, 0.0], [0.0, 0.0, 53.76]], "symbols": "Te Mo Te Te Mo Te Te Mo Te Te Mo Te Te Mo Te Te Mo Te Te Mo Te Te Mo Te Te Mo Te Te Mo Te Te Mo Te Te Mo Te Te Mo Te Te Mo Te Te Mo Te Te Mo Te Te Mo Te Te Mo Te Te Mo Te Te Mo Te Te Mo Te Te Mo Te Te Mo Te Te Mo Te Si Si Zr Si Si Zr Si Si Zr Si Si Zr Si Si Zr Si Si Zr Si Si Zr Si Si Zr Si Si Zr Si Si Zr Si Si Zr Si Si Zr Si Si Zr Si Si Zr Si Si Zr Si Si Zr Si Si Zr Si Si Zr Si Si Zr Si Si Zr", "substrate_atoms": 72, "positions_from_the_learned_potential_A": [[1.77, 1.02, 6.76], [3.54, 2.05, 8.55], [1.77, 1.02, 10.34], [0.0, 2.05, 13.82], [1.77, 1.02, 15.62], [0.0, 2.05, 17.41], [1.77, 1.02, 20.94], [0.0, 2.05, 22.73], [1.77, 1.02, 24.53], [0.03, 2.03, 28.04], [1.8, 1.0, 29.82], [0.03, 2.02, 31.71], [3.54, 4.09, 6.76], [1.77, 5.12, 8.55], [3.54, 4.09, 10.34], [1.77, 5.12, 13.82], [3.55, 4.09, 15.62], [1.77, 5.12, 17.41], [3.55, 4.09, 20.94], [1.77, 5.12, 22.73], [3.55, 4.09, 24.53], [1.8, 5.14, 28.09], [0.03, 4.04, 29.84], [1.81, 5.1, 31.58], [1.77, 7.17, 6.76], [3.54, 8.19, 8.55], [1.77, 7.16, 10.34], [3.55, 8.19, 13.82], [1.77, 7.17, 15.62], [3.55, 8.19, 17.41], [1.77, 7.17, 20.94], [3.55, 8.19, 22.73], [1.77, 7.17, 24.53], [0.03, 8.18, 28.08], [1.8, 7.23, 29.89], [0.03, 8.27, 31.76], [3.54, 10.24, 6.76], [1.77, 11.26, 8.55], [3.54, 10.24, 10.34], [1.77, 11.26, 13.82], [3.55, 10.24, 15.62], [1.77, 11.26, 17.41], [3.55, 10.24, 20.94], [1.77, 11.26, 22.73], [3.55, 10.24, 24.53], [1.8, 11.28, 28.05], [0.03, 10.24, 29.85], [1.8, 11.36, 31.56], [1.77, 13.31, 6.76], [3.54, 14.33, 8.55], [1.77, 13.31, 10.34], [3.55, 14.33, 13.82], [1.77, 13.31, 15.62], [3.55, 14.33, 17.41], [1.77, 13.31, 20.94], [3.55, 14.33, 22.73], [1.77, 13.31, 24.53], [0.01, 14.38, 27.96], [1.79, 13.41, 29.76], [0.01, 14.41, 31.61], [3.54, 16.38, 6.76], [1.77, 17.4, 8.55], [3.54, 16.38, 10.34], [1.77, 17.4, 13.82], [3.55, 16.38, 15.62], [1.77, 17.4, 17.41], [3.55, 16.38, 20.94], [1.77, 17.4, 22.73], [3.55, 16.38, 24.53], [1.8, 17.45, 27.98], [0.02, 16.42, 29.76], [1.8, 17.35, 31.62], [1.81, 17.42, 47.0], [0.04, 0.84, 46.98], [0.04, 17.42, 44.79], [1.82, 0.84, 44.05], [0.04, 15.58, 42.47], [1.82, 17.42, 41.65], [1.82, 15.58, 39.51], [0.04, 17.42, 39.48], [0.04, 0.8, 37.33], [1.82, 17.43, 36.33], [0.04, 17.44, 34.77], [1.82, 15.55, 34.16], [1.81, 13.73, 47.0], [0.04, 15.58, 46.98], [0.04, 13.73, 44.79], [1.82, 15.58, 44.05], [0.04, 11.9, 42.47], [1.82, 13.74, 41.65], [1.82, 11.9, 39.51], [0.04, 13.74, 39.48], [0.04, 15.63, 37.34], [1.82, 13.77, 36.55], [0.04, 13.76, 34.99], [1.82, 11.89, 34.4], [1.81, 10.05, 47.0], [0.04, 11.9, 46.98], [0.04, 10.05, 44.79], [1.82, 11.89, 44.05], [0.04, 8.21, 42.47], [1.82, 10.05, 41.65], [1.82, 8.21, 39.51], [0.04, 10.05, 39.48], [0.04, 11.89, 37.36], [1.82, 10.03, 36.51], [0.04, 10.03, 34.92], [1.81, 8.2, 34.26], [1.81, 6.36, 47.0], [0.04, 8.21, 46.98], [0.04, 6.36, 44.79], [1.82, 8.21, 44.05], [0.04, 4.53, 42.47], [1.82, 6.37, 41.65], [1.82, 4.53, 39.51], [0.04, 6.37, 39.48], [0.04, 8.21, 37.37], [1.82, 6.38, 36.5], [0.04, 6.36, 34.91], [1.82, 4.5, 34.41], [1.81, 2.68, 47.0], [0.04, 4.53, 46.98], [0.04, 2.68, 44.79], [1.82, 4.52, 44.05], [0.04, 0.84, 42.47], [1.82, 2.68, 41.65], [1.82, 0.84, 39.51], [0.04, 2.68, 39.48], [0.04, 4.52, 37.36], [1.81, 2.64, 36.57], [0.04, 2.64, 35.01], [1.81, 0.89, 34.04]], "relaxed_positions_A": [[1.77, 1.02, 6.76], [3.54, 2.05, 8.55], [1.77, 1.02, 10.34], [0.0, 2.05, 13.82], [1.77, 1.02, 15.62], [0.0, 2.05, 17.41], [1.77, 1.02, 20.94], [0.0, 2.05, 22.73], [1.77, 1.02, 24.53], [0.01, 2.02, 28.01], [1.79, 0.99, 29.8], [0.02, 1.99, 31.66], [3.54, 4.09, 6.76], [1.77, 5.12, 8.55], [3.54, 4.09, 10.34], [1.77, 5.12, 13.82], [3.55, 4.09, 15.62], [1.77, 5.12, 17.41], [3.55, 4.09, 20.94], [1.77, 5.12, 22.73], [3.55, 4.09, 24.53], [1.79, 5.12, 28.06], [0.02, 4.02, 29.83], [1.79, 5.04, 31.62], [1.77, 7.17, 6.76], [3.54, 8.19, 8.55], [1.77, 7.16, 10.34], [3.55, 8.19, 13.82], [1.77, 7.17, 15.62], [3.55, 8.19, 17.41], [1.77, 7.17, 20.94], [3.55, 8.19, 22.73], [1.77, 7.17, 24.53], [0.01, 8.17, 28.1], [1.79, 7.15, 29.9], [0.02, 8.27, 31.69], [3.54, 10.24, 6.76], [1.77, 11.26, 8.55], [3.54, 10.24, 10.34], [1.77, 11.26, 13.82], [3.55, 10.24, 15.62], [1.77, 11.26, 17.41], [3.55, 10.24, 20.94], [1.77, 11.26, 22.73], [3.55, 10.24, 24.53], [1.78, 11.27, 28.02], [0.01, 10.27, 29.84], [1.79, 11.35, 31.59], [1.77, 13.31, 6.76], [3.54, 14.33, 8.55], [1.77, 13.31, 10.34], [3.55, 14.33, 13.82], [1.77, 13.31, 15.62], [3.55, 14.33, 17.41], [1.77, 13.31, 20.94], [3.55, 14.33, 22.73], [1.77, 13.31, 24.53], [0.0, 14.33, 27.94], [1.78, 13.37, 29.75], [0.0, 14.39, 31.62], [3.54, 16.38, 6.76], [1.77, 17.4, 8.55], [3.54, 16.38, 10.34], [1.77, 17.4, 13.82], [3.55, 16.38, 15.62], [1.77, 17.4, 17.41], [3.55, 16.38, 20.94], [1.77, 17.4, 22.73], [3.55, 16.38, 24.53], [1.78, 17.41, 27.96], [0.01, 16.36, 29.72], [1.78, 17.3, 31.55], [1.81, 17.43, 47.06], [0.04, 0.85, 47.04], [0.04, 17.43, 44.85], [1.81, 0.85, 44.11], [0.04, 15.59, 42.53], [1.81, 17.44, 41.71], [1.81, 15.59, 39.57], [0.04, 17.44, 39.54], [0.04, 0.83, 37.38], [1.82, 17.44, 36.42], [0.04, 17.46, 34.84], [1.82, 15.56, 34.25], [1.81, 13.75, 47.06], [0.04, 15.59, 47.04], [0.04, 13.75, 44.85], [1.81, 15.59, 44.11], [0.04, 11.91, 42.53], [1.81, 13.75, 41.71], [1.81, 11.91, 39.57], [0.04, 13.75, 39.54], [0.04, 15.63, 37.38], [1.81, 13.77, 36.6], [0.04, 13.75, 35.0], [1.81, 11.89, 34.44], [1.81, 10.06, 47.06], [0.04, 11.91, 47.04], [0.04, 10.06, 44.85], [1.81, 11.91, 44.11], [0.04, 8.22, 42.53], [1.81, 10.07, 41.71], [1.81, 8.22, 39.57], [0.04, 10.07, 39.54], [0.04, 11.91, 37.42], [1.81, 10.05, 36.56], [0.04, 10.05, 34.97], [1.81, 8.21, 34.27], [1.81, 6.38, 47.06], [0.04, 8.22, 47.04], [0.04, 6.38, 44.85], [1.81, 8.22, 44.11], [0.04, 4.54, 42.53], [1.81, 6.38, 41.71], [1.81, 4.54, 39.57], [0.04, 6.38, 39.54], [0.04, 8.22, 37.43], [1.81, 6.4, 36.56], [0.04, 6.39, 34.97], [1.81, 4.54, 34.46], [1.81, 2.69, 47.06], [0.04, 4.54, 47.04], [0.04, 2.69, 44.85], [1.81, 4.54, 44.11], [0.04, 0.85, 42.53], [1.81, 2.7, 41.71], [1.81, 0.85, 39.57], [0.04, 2.7, 39.54], [0.04, 4.54, 37.42], [1.81, 2.67, 36.59], [0.04, 2.69, 35.0], [1.81, 0.93, 34.11]], "largest_force_eV_per_A": 0.054}, "run_times": ["structure search with the learned potential PET-MAD and D3 (132 atoms): 156 s on 16 vCPUs (AMD EPYC).", "r²SCAN+rVV10 potentials and edges of a bulk crystal in our DFT code (6 atoms): 4 s on 16 vCPUs (AMD EPYC).", "HSE06 band edges of a bulk crystal in our DFT code (6 atoms): 31 s on 16 vCPUs (Intel Xeon).", "r²SCAN+rVV10 relaxation of a slab in our DFT code, 7 runs (60 to 132 atoms): 34 to 2,083 s each on 16 vCPUs (AMD EPYC, Intel Xeon).", "r²SCAN+rVV10 single point of a slab in our DFT code, 7 runs (60 to 132 atoms): 15 to 387 s each on 16 vCPUs (AMD EPYC, Intel Xeon)."]}